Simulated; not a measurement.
{"formula": "ZnPtTeO6", "space_group": "P4_2nm", "property": "lattice thermal conductivity", "of": {"temperature_K": 300}, "method": {"name": "the phonons' Boltzmann equation with three-phonon, four-phonon and isotope scattering, and wave-like tunnelling between branches, on forces from r²SCAN", "program": "The DFT code, phono3py 4.13 and FourPhonon 1.3, with our own scripts for the force constants", "known_error": "In our test of r²SCAN near 300 K on 44 crystals that are bonded in three dimensions, it lay typically 13% above single crystals' measured values and 50% above polycrystals', and one in ten was off by a factor of 2."}, "notes": ["The conductivity is a mean over directions, for the perfect lattice as it is at 0 K, whether or not that survives to this temperature.", "The force constants were fitted to the forces in 78 randomly displaced supercells, with Born charges found by perturbation theory with r²SCAN.", "The strongest bonds set the cubic forces' share, which says little of a loosely held atom.", "The carriers' medians are weighted by the heat that each mode carries, and that of the free path needn't be the product of the other two. These medians follow whichever modes still carry the heat, so more scattering can raise them.", "Branches are counted from the lowest at each wavevector.", "The phonons' mesh has 405 wavevectors, and a listed mode's share of the heat is that of all its equivalent wavevectors together. The modes nearest Γ also stand for the longer waves that the mesh misses, so their shares, and those of the lowest frequencies, depend on the mesh.", "Tunnelling between branches is in the conductivity, and is left out of the shares of the heat and of the medians.", "The crystal is taken as perfectly ordered, and any mixing of its elements on one kind of site, as in a solid solution, would usually lower the conductivity, and greatly if their masses differ widely.", "An element's sites are numbered in the order in which the structure lists them.", "Wavevectors q are in the reciprocal axes of the conventional cell.", "The values leave out spin–orbit coupling.", "The remaining notes are on the crystal's structure and ground state.", "The gap of an oxide of Zn, Cd, In or tetravalent Sn in r²SCAN is often half the real one."], "caution": "The crystal's structure or ground state is in some doubt; see the notes after the results.", "values": {"conductivity_W_per_m_K": 17, "conductivity_by_axis_W_per_m_K": {"a": 16, "b": 16, "c": 20}, "isotopically_pure_conductivity_W_per_m_K": 18, "conductivity_in_100_nm_grains_W_per_m_K": 10, "conductivity_by_axis_within_one_100_nm_grain_W_per_m_K": {"a": 9.8, "b": 9.8, "c": 10}, "frequency_below_which_heat_is_carried_in_100_nm_grains_cm-1": {"50%": 101, "90%": 213}, "percent_of_heat_by_the_lowest_three_branches_in_100_nm_grains": 57, "lattice_thermal_diffusivity_mm2_per_s": 6.2, "isochoric_heat_capacity_MJ_per_m3_K": 2.78, "heat_carriers": {"median_free_path_nm": 64, "median_speed_km_per_s": 3.3, "median_lifetime_ps": 17, "percent_of_heat_capacity_that_carries_half_the_heat": 1.5}, "frequency_below_which_heat_is_carried_cm-1": {"50%": 82, "90%": 176}, "percent_of_heat_by_frequency_cm-1": {"0 to 50": 20, "50 to 75": 24, "75 to 100": 19, "100 to 125": 16, "125 to 150": 6, "150 to 175": 4, "175 to 200": 3, "200 to 225": 2, "over 225": 5}, "percent_of_heat_by_branch": {"1": 30, "2": 21, "3": 19, "4": 5, "5": 6, "6": 3, "7 to 54": 17}, "modes_that_carry_the_most_heat": [{"branch": 3, "at": "q = (1/9, 0, 1/5)", "equivalent_wavevectors": 8, "frequency_cm-1": 68, "speed_km_per_s": 6.4, "lifetime_ps": 29, "percent_of_heat": 4.7}, {"branch": 1, "at": "q = (1/9, 0, 0)", "equivalent_wavevectors": 4, "frequency_cm-1": 27, "speed_km_per_s": 3.4, "lifetime_ps": 150, "percent_of_heat": 4.1}, {"branch": 3, "at": "q = (0, 0, 1/5)", "equivalent_wavevectors": 2, "frequency_cm-1": 53, "speed_km_per_s": 7.3, "lifetime_ps": 62, "percent_of_heat": 3.4}, {"branch": 3, "at": "q = (1/9, 0, 0)", "equivalent_wavevectors": 4, "frequency_cm-1": 44, "speed_km_per_s": 5.3, "lifetime_ps": 33, "percent_of_heat": 2.2}, {"branch": 1, "at": "q = (1/9, 0, 1/5)", "equivalent_wavevectors": 8, "frequency_cm-1": 36, "speed_km_per_s": 3.3, "lifetime_ps": 51, "percent_of_heat": 2.2}, {"branch": 2, "at": "q = (1/9, 1/9, 0)", "equivalent_wavevectors": 4, "frequency_cm-1": 38, "speed_km_per_s": 3.4, "lifetime_ps": 88, "percent_of_heat": 2.0}, {"branch": 1, "at": "q = (2/9, 1/9, 1/5)", "equivalent_wavevectors": 16, "frequency_cm-1": 54, "speed_km_per_s": 3.8, "lifetime_ps": 23, "percent_of_heat": 1.9}, {"branch": 3, "at": "q = (1/9, 1/9, 1/5)", "equivalent_wavevectors": 8, "frequency_cm-1": 88, "speed_km_per_s": 5.9, "lifetime_ps": 15, "percent_of_heat": 1.8}], "heat_capacity_weighted_anharmonic_linewidth_percent_of_frequency": 0.86, "cubic_forces_at_classical_thermal_displacements_percent_of_harmonic": 13, "four_phonon_percent_of_heat_carrying_phonons_scattering": 7, "tunnelling_percent_of_conductivity": 2}, "structure": {"cell": {"a": 4.613, "c": 9.292}, "sites": [["Zn", "2a", 0, 0, 0], ["Pt", "2a", 0, 0, 0.3327], ["Te", "2a", 0, 0, 0.6683], ["O", "4c", 0.1882, 0.1882, 0.5041], ["O", "4c", 0.1928, 0.1928, 0.8275], ["O", "4c", 0.2003, 0.2003, 0.1671]], "relaxed_in": "r²SCAN", "starting_structure": "a guess, made by putting other elements into another crystal's structure, and relaxing or resizing it with learned potentials"}, "ground_state": {"method": "r²SCAN", "program": "dft", "energy_above_hull_meV_per_atom": 0, "magnetic_order": "none"}, "notes_on_the_results": {"notes": ["The conductivity would be 9% higher without four-phonon scattering, and unchanged in the relaxation-time approximation.", "Our own correction for the longest sound waves, which phono3py's mesh samples poorly, gives 12% of the conductivity.", "The grains' walls are taken to scatter every phonon. The conductivity in grains includes 0.35 W/(m K) of tunnelling, which was calculated again with the walls' scattering added to the modes' widths. The values by axis within one grain include tunnelling.", "By the fitted force constants, the lowest optical mode at Γ is 77 cm⁻¹, moving the atoms mostly perpendicular to c, with 100% of its kinetic energy on O (37% on O3 and 37% on O2); and the lowest mode of the waves that double the cell, at Z, is 57 cm⁻¹, moving the atoms mostly perpendicular to c, with 37% of its kinetic energy on Pt, 28% on Te, 19% on O and 16% on Zn. A mode can be low because its atoms are heavy, so these shares needn't show which atom is held most loosely.", "A separate calculation of its harmonic spectrum, by frozen waves, found no imaginary mode at its own wavevectors.", "The remaining notes are on the crystal's structure and ground state.", "Learned potentials relaxed some other structures of this formula and put them higher, and DFT didn't calculate them, so one may still be lower."]}, "run_times": {"this_property": ["Drawing of randomly displaced supercells: 2 s on 4 vCPUs (Intel Xeon).", "r²SCAN single point, 82 runs: from 8 s (54 atoms, 12 k-points) to 60 s (90 atoms, 2×2×2 k-mesh) on 16 vCPUs, summing to 25 min.", "r²SCAN DFPT permittivity and Born charges with their ground state (18 atoms, 128 k-points, further k-points of its own for the field's response): 58 s on 16 vCPUs (Intel Xeon).", "phono3py and FourPhonon, phonon Boltzmann transport with three-phonon scattering and randomly sampled four-phonon processes, after a fit of force constants to given forces (18 atoms, 405 three-phonon q-points): 4.7 min on 16 vCPUs (AMD EPYC).", "Together these used 8.2 vCPU-hours."]}}